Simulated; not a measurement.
{"material": "Fd-3m LaRh₂(110) on F-43m AlP(110)", "family": "metals on semiconductors and insulators", "design": {"substrate": "AlP", "film": "LaRh2", "fit": 1}, "method": "One abrupt interface between two stoichiometric slabs in vacuum, at 0 K, with the film strained to the substrate. Indices are on the axes of each space group's standard setting. Each crystal was relaxed beforehand in r²SCAN+rVV10 in VASP. The learned potential PET-MAD ranked its faces and endings, and with D3 chose the arrangement, and but for magnetic metals and some other magnets set the film's thinning and inner displacements and each slab's far face, which DFT holds as they are. r²SCAN+rVV10 in our DFT code (PAW, 480 eV, dipole correction) relaxed up to 6 Å on each side of the interface, and the same atoms of each slab alone, for up to three pairs of endings. The values are those of the pair with the highest work of separation less the cost of its two cuts, which is the potential's less what the bare slabs gain in DFT. Band edges are those of the unstrained bulk crystals in HSE06, plus any spin–orbit shift from r²SCAN in VASP, lined up by the atoms' potentials in each slab's middle, and followed to the interface along any field there.", "check_against_measurements": {"summary": "The barriers were compared with published measurements on 249 pairs, whatever face was measured and with a pair's two barriers related by its measured gap, and were 0.45 eV off for electrons and 0.53 for holes (root mean square), with the largest misses on wide gaps. Their differences between two substrates under one metal beat predicting none, though for electrons only narrowly without the gaps of over 5 eV, but those between two metals on one substrate didn't: they were 0.44 eV off against 0.38, though 70% of those measured at 0.2 eV or more had the right sign. The works were compared with those of 62 pairs, mostly from liquid drops on ceramics or glass and then raised by 28% (the median by which the solid metals' calculated surface energies exceed their liquids' measured surface tensions), and were 0.76 J/m² too high on average, most of all on nitrides, SiC and diamond, and their differences were worse than predicting none (1.04 against 0.54 J/m²). The dipole is unchecked. Where two metals' barriers were calculated to differ by 0.65 eV or more, the measured difference was typically a third of that, so a ranking of metals is the calculation's, and may not hold in real contacts. The 25 electron barriers that were calculated at 0.6 eV or less, with 1.5 eV or more for holes, were 0.5 eV too low on average. About a fifth of the library was added after this comparison: most of its magnets, ordered alloys and semimetals, every crystal of over 24 atoms, and those with Pr, Nd or a noble gas. Eleven electron barriers with those metals, seven of them Cr's, were then 0.77 eV off, or 0.43 without Cr on BN, which was 2.2 eV too low. Three more were stopped unfinished.", "properties": {"electron barrier": {"bar": "missed, with an error in a change of substrate of 0.63 eV, against a bar of 0.40 and 1.31 for predicting no change", "least_change_taken_as_resolved": "0.65 eV"}, "hole barrier": {"bar": "missed, with an error in a change of substrate of 0.80 eV, against a bar of 0.40 and 1.71 for predicting no change", "least_change_taken_as_resolved": "0.8 eV"}}, "failed": {"a barrier's change between two metals on one substrate": "an error of 0.44 eV, against a bar of 0.40 and 0.38 for predicting no change", "work of separation": "an error in a change of 1.04 J/m², against a bar of 0.45 and 0.54 for predicting no change"}}, "known_limit": "Against measurements of liquid metals on crystals with a gap, this method's works of separation did worse than predicting no change. They are those of ideal, clean faces, and can be many times the measured ones, above all on diamond, SiC and nitrides. Our DFT code often warns that a k-mesh, which is shifted off Γ, lacks the crystal's symmetry. For 107 bulk crystals with that warning, the HSE06 gaps were within 0.1 eV of VASP's. Its effect on the slabs is untested.", "warnings": ["Nothing tests how far the two crystals would react in time, or whether this interface could be grown. Other faces, endings or oxygen contents can give very different values."], "substrate": {"formula": "AlP", "space_group": "F-43m", "lattice_lengths_A": [5.464, 5.464, 5.464], "face": "(110)", "cells_in_the_ending": 1, "outer_planes_before_relaxing": "AlP, AlP at 1.9 Å", "on_the_relaxed_bare_face": "each element's outermost atom lies at a depth of 0.0 Å for P and 0.6 Å for Al", "hse06_gap_eV": 2.27, "r2scan_rvv10_gap_without_spin_orbit_coupling_eV": 1.86, "spin_orbit_coupling_included": false, "bare_ionisation_energy_eV": 6.29, "bare_electron_affinity_eV": 4.02}, "film": {"formula": "LaRh2", "space_group": "Fd-3m", "lattice_lengths_A": [7.628, 7.628, 7.628], "face": "(110)", "cells_in_the_ending": 1, "outer_planes_before_relaxing": "Rh₂, La₂Rh₂ at 1.3 Å, Rh₂ at 2.7 Å", "on_the_relaxed_bare_face": "each element's outermost atom lies at a depth of 0.0 Å for Rh and 0.7 Å for La", "note": "The lattice lengths are the unstrained crystal's, and the bare levels the strained film's.", "bare_work_function_eV": 3.89}, "fit": "1 cell of LaRh₂(110) on 2 of AlP(110), with [1-10] along [001], in 42.2 Å² and 70 atoms; the film is strained by +1.3% and +1.3% in the plane and −1.1% along its normal", "values": {"electron_barrier_eV": 0.6, "hole_barrier_eV": 1.67, "work_of_separation_J_per_m2": 2.44, "shortest_distance_across_A": 2.3, "interface_dipole_eV": -0.73}, "standard_errors": {}, "definitions": {"electron_barrier_eV": "The substrate's conduction edge less the Fermi level.", "hole_barrier_eV": "The Fermi level less the substrate's valence edge.", "work_of_separation_J_per_m2": "The energy to part the interface into two relaxed slabs, with the film still strained.", "shortest_distance_across_A": "The shortest distance between an atom of the substrate and one of the film.", "interface_dipole_eV": "How far joining raises the film's levels against the substrate's, from where a common vacuum level puts them."}, "search": ["the learned potential PET-MAD, with D3's dispersion, relaxed 30 placings of 3 pairs of endings, and has a work of separation of 2.46 J/m² for this one", "AlP ends, before relaxing and in one cell of its face, in AlP, AlP at 1.9 Å", "LaRh₂ ends, before relaxing and in one cell of its face, in Rh₂, La₂Rh₂ at 1.3 Å, Rh₂ at 2.7 Å"], "other_endings": ["in the same DFT with LaRh₂ ending in Rh, La₂Rh₂ at 1.3 Å, Rh₂ at 2.7 Å (the cut goes through a plane of Rh₂, and leaves it partly filled, with Rh), which ranks 0.17 J/m² behind: electron barrier 0.80 eV, hole barrier 1.47 eV, dipole −1.21 eV and work of separation 2.24 J/m², with a bare work function of 3.61 eV for LaRh₂ and Rh–P nearest across (its joined cell's furthest atom, of P, moved 0.79 Å)", "in the same DFT with LaRh₂ ending in La₂Rh₂, Rh₂ at 1.3 Å, La₂Rh₂ at 2.7 Å, which ranks 0.38 J/m² behind: electron barrier 0.64 eV, hole barrier 1.62 eV, dipole −1.72 eV and work of separation 2.05 J/m², with a bare work function of 2.95 eV for LaRh₂ and Rh–P nearest across (its joined cell's furthest atom, of Al, moved 1.37 Å; less sure, for a rearranged joined cell)"], "bonding": "shortest distance across 2.30 Å (Rh–P, the film's atom first); contacts within 1.17 times their covalent radii and 0.7 Å of both atoms' shortest: Rh–P 14.2 per nm² at 2.30–2.54 Å, Rh–Al 9.5 per nm² at 2.35–2.62 Å, La–P 2.4 per nm² at 2.90 Å", "structure": {"cell_A": [[0.0, 5.464, 0.0], [-7.727, 0.0, 0.0], [0.0, 0.0, 44.8]], "symbols": "Al P Al P Al P Al P Al P Al P Al P Al P Al P Al P Al P Al P Al P Al P Al P Al P Al P Al P Al P Al P La La Rh Rh Rh Rh La La Rh Rh Rh Rh La La Rh Rh Rh Rh La La Rh Rh Rh Rh La La Rh Rh Rh Rh", "substrate_atoms": 40, "positions_from_the_learned_potential_A": [[-1.94, 2.33, 7.66], [-3.87, 1.22, 7.05], [-3.86, 0.0, 9.07], [-1.93, 4.1, 9.17], [-1.93, 2.72, 11.11], [-3.86, 1.34, 11.07], [-3.86, 0.0, 13.01], [-1.93, 4.1, 13.01], [-1.93, 2.73, 14.95], [-3.86, 1.37, 14.95], [-3.86, 0.0, 16.88], [-1.93, 4.1, 16.88], [-1.93, 2.73, 18.81], [-3.86, 1.37, 18.81], [-3.87, 5.44, 20.69], [-1.92, 4.09, 20.76], [-2.02, 2.69, 22.66], [-3.93, 1.31, 22.62], [-3.94, 0.0, 24.61], [-2.26, 3.73, 24.74], [-5.8, 2.33, 7.66], [-0.0, 1.22, 7.05], [-0.0, 0.0, 9.07], [-5.8, 4.1, 9.17], [-5.79, 2.72, 11.11], [-7.73, 1.34, 11.07], [0.0, 0.0, 13.01], [-5.8, 4.1, 13.01], [-5.8, 2.73, 14.95], [0.0, 1.37, 14.95], [0.0, 0.0, 16.88], [-5.8, 4.1, 16.88], [-5.8, 2.73, 18.81], [0.0, 1.37, 18.81], [-7.71, 5.46, 20.72], [-5.79, 4.1, 20.75], [-5.78, 2.81, 22.72], [-7.71, 1.45, 22.6], [-6.89, 0.27, 24.4], [-5.78, 3.65, 25.04], [-0.88, 1.52, 37.73], [-3.42, 4.26, 37.75], [-6.0, 0.12, 37.52], [-6.0, 2.85, 37.52], [-0.24, 4.23, 36.45], [-4.04, 1.5, 36.44], [-5.05, 4.23, 34.96], [-6.95, 1.5, 34.96], [-2.14, 2.87, 35.15], [-2.14, 0.14, 35.15], [-4.05, 1.5, 33.78], [-0.23, 4.23, 33.77], [-1.19, 1.5, 32.41], [-3.09, 4.23, 32.42], [-6.0, 0.13, 32.41], [-6.0, 2.87, 32.41], [-0.21, 4.23, 31.07], [-4.07, 1.5, 31.08], [-5.16, 4.2, 29.88], [-7.0, 1.45, 29.67], [-2.09, 2.84, 29.73], [-2.11, 0.17, 29.78], [-4.08, 1.5, 28.4], [-0.19, 4.24, 28.43], [-1.09, 1.51, 26.76], [-3.14, 4.3, 27.47], [-5.71, 0.18, 26.51], [-6.07, 2.82, 27.2], [-0.28, 4.16, 25.79], [-3.92, 2.19, 25.67]], "relaxed_positions_A": [[-1.94, 2.33, 7.66], [-3.87, 1.22, 7.05], [-3.86, 0.0, 9.07], [-1.93, 4.1, 9.17], [-1.93, 2.72, 11.11], [-3.86, 1.34, 11.07], [-3.86, 0.0, 13.01], [-1.93, 4.1, 13.01], [-1.93, 2.73, 14.95], [-3.86, 1.37, 14.95], [-3.86, 0.0, 16.88], [-1.93, 4.1, 16.88], [-1.93, 2.73, 18.81], [-3.86, 1.37, 18.81], [-3.87, 5.44, 20.7], [-1.93, 4.09, 20.76], [-2.03, 2.71, 22.7], [-3.93, 1.31, 22.61], [-3.91, 0.04, 24.63], [-2.25, 3.74, 24.78], [-5.8, 2.33, 7.66], [-0.0, 1.22, 7.05], [-0.0, 0.0, 9.07], [-5.8, 4.1, 9.17], [-5.79, 2.72, 11.11], [-7.73, 1.34, 11.07], [0.0, 0.0, 13.01], [-5.8, 4.1, 13.01], [-5.8, 2.73, 14.95], [0.0, 1.37, 14.95], [0.0, 0.0, 16.88], [-5.8, 4.1, 16.88], [-5.8, 2.73, 18.81], [0.0, 1.37, 18.81], [-7.72, 5.46, 20.73], [-5.8, 4.1, 20.76], [-5.77, 2.81, 22.76], [-7.72, 1.47, 22.6], [-6.97, 0.28, 24.44], [-5.72, 3.67, 25.06], [-0.9, 1.45, 37.8], [-3.44, 4.19, 37.82], [-6.01, 0.06, 37.59], [-6.02, 2.79, 37.59], [-0.26, 4.16, 36.51], [-4.06, 1.43, 36.51], [-5.07, 4.16, 35.03], [-6.97, 1.43, 35.03], [-2.16, 2.8, 35.21], [-2.15, 0.07, 35.21], [-4.06, 1.43, 33.84], [-0.25, 4.16, 33.84], [-1.2, 1.43, 32.48], [-3.11, 4.16, 32.48], [-6.02, 0.07, 32.48], [-6.02, 2.8, 32.48], [-0.23, 4.16, 31.14], [-4.09, 1.43, 31.14], [-5.17, 4.13, 29.88], [-7.01, 1.38, 29.76], [-2.11, 2.79, 29.8], [-2.13, 0.11, 29.84], [-4.11, 1.46, 28.49], [-0.18, 4.19, 28.51], [-1.08, 1.53, 26.87], [-3.13, 4.34, 27.47], [-5.71, 0.22, 26.53], [-6.01, 2.83, 27.2], [-0.25, 4.15, 25.84], [-3.84, 2.14, 25.81]], "largest_force_eV_per_A": 0.07}, "run_times": ["structure search with the learned potential PET-MAD and D3 (70 atoms): 319 s on 16 vCPUs (AMD EPYC).", "r²SCAN+rVV10 potentials and edges of a bulk crystal in our DFT code (2 atoms): 12 s on 16 vCPUs (AMD EPYC).", "HSE06 band edges of a bulk crystal in our DFT code (2 atoms): 4 s on 16 vCPUs (AMD EPYC).", "r²SCAN+rVV10 relaxation of a slab in our DFT code, 7 runs (30 to 70 atoms): 43 to 135 s each on 16 vCPUs (AMD EPYC, Intel Xeon).", "r²SCAN+rVV10 single point of a slab in our DFT code, 7 runs (30 to 70 atoms): 29 to 88 s each on 16 vCPUs (AMD EPYC)."]}